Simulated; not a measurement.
{"series": "Local modes of N on a site of P paired with another defect, in zinc-blende GaP", "what_changes": "the partner, with the pair's charge", "about": "These values are gathered from the members' own records, and the series may have further members that aren't given here. A pair of members is compared in the methods that have both. The methods disagree on it if two put it in opposite orders, each by more than any stated margin, and it's otherwise too close to tell if one is within that margin. Signs are counted likewise. A percentage is null where the mean size is within the margin. Agreement between methods doesn't show that they're right.", "quantities": [{"quantity": "the harmonic wavenumber of the highest local vibrational mode of the defect's light atoms and their neighbours, in cm⁻¹", "methods_and_checks": ["Plane-wave PAW DFT in VASP, by finite displacements, in cells of 64 to 224 sites. Each method relaxes the defect itself, on one fixed lattice. A mode counts as local only outside the host's phonon bands, so a defect with none may still vibrate faster than one whose mode lies in a gap between them. Another method's value is for the mode that is highest in r²SCAN, though it may not be that method's own highest. It's r²SCAN's value times their ratio, which may be from a smaller cell or fewer k-points. A small v is a vacancy. For modes of heavier atoms, r²SCAN passed a check against 45 measured lines in semiconductors, with none in an oxide. It found no mode for one. Its harmonic values of the rest were 2.0% off on average and 9% at worst, and its changes between defects in one host were 8% off, with the right sign in 269 of the 270 that were over 3%. HSE06 was about 2% off, and PBEsol and RPBE 3 to 4% too low."], "members": [{"member": "N_P–v_Ga(-1)", "note": "In r²SCAN it lies 58% above the host's phonon bands. The light atom with the largest share is N (92%), which is nearest to Ga at 1.93 Å and Ga at 1.93 Å.", "r²SCAN": 630.0, "HSE06": 639.0, "PBEsol": 618.0, "RPBE": 604.0}, {"member": "N_P–v_Ga(-3)", "note": "In r²SCAN it lies 62% above the host's phonon bands. The light atom with the largest share is N (92%), which is nearest to Ga at 1.92 Å and Ga at 1.92 Å.", "r²SCAN": 643.0, "HSE06": 647.0, "PBEsol": 625.0, "RPBE": 612.0}, {"member": "N_P–v_P(+1)", "note": "In r²SCAN it lies 38% above the host's phonon bands. The light atom with the largest share is N (91%), which is nearest to Ga at 1.97 Å and Ga at 2.08 Å.", "r²SCAN": 548.0, "HSE06": 555.0, "PBEsol": 531.0, "RPBE": 529.0}, {"member": "N_P–v_P(+3)", "note": "In r²SCAN it lies 42% above the host's phonon bands. The light atom with the largest share is N (91%), which is nearest to Ga at 1.95 Å and Ga at 2.07 Å.", "r²SCAN": 564.0, "HSE06": 573.0, "PBEsol": 544.0, "RPBE": 548.0}, {"member": "N_P–v_P(-1)", "note": "In r²SCAN it lies 26% above the host's phonon bands. The light atom with the largest share is N (92%), which is nearest to Ga at 2.04 Å and Ga at 2.05 Å.", "r²SCAN": 501.0, "HSE06": 512.0, "PBEsol": 488.0, "RPBE": 487.0}, {"member": "N_P–O_P(+1)", "note": "In r²SCAN it lies 39% above the host's phonon bands. The light atom with the largest share is N (91%), which is nearest to Ga at 1.96 Å and Ga at 2.09 Å.", "r²SCAN": 553.0, "HSE06": 561.0, "PBEsol": 533.0, "RPBE": 530.0}, {"member": "N_P–O_P(-1)", "note": "In r²SCAN it lies 33% above the host's phonon bands. The light atom with the largest share is N (87%), which is nearest to Ga at 2.01 Å and Ga at 2.05 Å.", "r²SCAN": 529.0, "HSE06": 538.0}, {"member": "N_P–O_P(0)", "note": "In r²SCAN it lies 26% above the host's phonon bands. The light atom with the largest share is N (92%), which is nearest to Ga at 2.03 Å and Ga at 2.05 Å.", "r²SCAN": 503.0, "HSE06": 509.0, "PBEsol": 479.0, "RPBE": 482.0}, {"member": "Mg_Ga–N_P(-1)", "note": "In r²SCAN it lies 31% above the host's phonon bands. The light atom with the largest share is N (92%), which is nearest to Ga at 2.01 Å and Ga at 2.01 Å.", "r²SCAN": 519.0, "HSE06": 526.0, "PBEsol": 503.0, "RPBE": 502.0}, {"member": "N_P–Si_Ga(-1)", "note": "In r²SCAN it lies 105% above the host's phonon bands. The light atom with the largest share is N (76%), which is nearest to Si at 1.73 Å and Ga at 1.96 Å.", "r²SCAN": 817.0, "HSE06": 830.0, "PBEsol": 790.0, "RPBE": 792.0}, {"member": "N_P–Si_Ga(0)", "note": "In r²SCAN it lies 40% above the host's phonon bands. The light atom with the largest share is N (65%), which is nearest to Si at 1.83 Å and Ga at 2.15 Å.", "r²SCAN": 557.0, "HSE06": 568.0, "PBEsol": 554.0, "RPBE": 562.0}, {"member": "N_P–S_P(+1)", "note": "In r²SCAN it lies 28% above the host's phonon bands. The light atom with the largest share is N (92%), which is nearest to Ga at 2.02 Å and Ga at 2.07 Å.", "r²SCAN": 508.0, "HSE06": 510.0, "PBEsol": 490.0, "RPBE": 496.0}, {"member": "N_P–Zn_Ga(-1)", "note": "In r²SCAN it lies 31% above the host's phonon bands. The light atom with the largest share is N (92%), which is nearest to Ga at 2.02 Å and Ga at 2.02 Å.", "r²SCAN": 522.0, "HSE06": 533.0, "PBEsol": 507.0, "RPBE": 513.0}, {"member": "Cd_Ga–N_P(-1)", "note": "In r²SCAN it lies 37% above the host's phonon bands. The light atom with the largest share is N (92%), which is nearest to Ga at 1.99 Å and Ga at 1.99 Å.", "r²SCAN": 545.0, "HSE06": 550.0, "PBEsol": 526.0, "RPBE": 528.0}, {"member": "N_P–Te_P(+1)", "note": "In r²SCAN it lies 30% above the host's phonon bands. The light atom with the largest share is N (92%), which is nearest to Ga at 2.01 Å and Ga at 2.07 Å.", "r²SCAN": 517.0, "HSE06": 525.0, "PBEsol": 501.0, "RPBE": 505.0}], "agreement": {"margin": 10.0, "all methods": {"on_each_member's_sign": {"agree": 15, "disagree": 0}, "on_each_pair's_order": {"agree": 88, "disagree": 0, "too_close_to_tell": 17}}, "HSE06 against r²SCAN": {"on_each_member's_sign": {"agree": 15, "disagree": 0}, "on_each_pair's_order": {"agree": 89, "disagree": 0, "too_close_to_tell": 16}, "mean_difference": 8.0, "mean_absolute_difference_as_percent_of_the_mean_size": 1.4, "mean_absolute_difference_in_changes_between_members_as_percent_of_their_mean_size": 4.4}, "PBEsol against r²SCAN": {"on_each_member's_sign": {"agree": 14, "disagree": 0}, "on_each_pair's_order": {"agree": 77, "disagree": 0, "too_close_to_tell": 14}, "mean_difference": -17.0, "mean_absolute_difference_as_percent_of_the_mean_size": 3.0, "mean_absolute_difference_in_changes_between_members_as_percent_of_their_mean_size": 7.7}, "RPBE against r²SCAN": {"on_each_member's_sign": {"agree": 14, "disagree": 0}, "on_each_pair's_order": {"agree": 76, "disagree": 0, "too_close_to_tell": 15}, "mean_difference": -16.9, "mean_absolute_difference_as_percent_of_the_mean_size": 3.1, "mean_absolute_difference_in_changes_between_members_as_percent_of_their_mean_size": 12.1}}}]}